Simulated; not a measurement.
{"formula": "LaMgAg2", "space_group": "Amm2", "property": "orbital make-up of the electronic states", "method": {"name": "r²SCAN, with Löwdin's projections of the states", "program": "our DFT code", "known_error": "In our tests on 61 crystals, our DFT code and VASP agreed within 0.05 eV on a centre and 1 point on a share nine times in ten, but another choice of orbitals often changes a share by 10 to 60% of itself, and typically moves a centre by 0.1 eV, or by 0.3 for an early metal's d and 0.7 for a metal's p."}, "notes": ["Our DFT code projects the states on free atoms' orbitals, made orthogonal by Löwdin's method, and our own script averages over energy, so counts and shares are approximate.", "A shell's centre is the mean energy of the middle 80% of its filled states, over all its element's atoms, and its marks are the means around their 10% and 90% points. Its count includes its share of the bonds, so a formally empty shell has one too.", "Energies are from the Fermi level, and states are counted down to −12 eV, or −17 for La 5d. A shell may have gaps between its marks, so its centre is a mean and needn't be a level. Weight in a distant band can pull a mark far out, and the centre too.", "Densities of states are of both spins, and are converged to about 5%, except beside narrow peaks and in dips. Those at the Fermi level are averaged over about 0.1 eV, so beside a steep edge they take in its tail.", "The d shell of La is wide enough to take in part of the neighbours' states, so its weight in the filled states and at the Fermi level can be too high.", "The f shell of La is empty in the free atom, so its count is mixed in from other states, and its weight in the filled states and at the Fermi level depends much on the projection."], "caution": "Some of these results are doubtful; see the notes after them.", "structure": {"cell": {"a": 4.587, "b": 3.917, "c": 11.054}, "sites": [["Mg", "2a", 0, 0, 0], ["La", "2b", 0.5, 0, 0.2868], ["Ag", "2a", 0, 0, 0.7054], ["Ag", "2b", 0.5, 0, 0.5589]], "relaxed_in": "r²SCAN", "starting_structure": "a guess, made by putting other elements into a known structure and scaling its cell"}, "values": {"filled_shells": {"La 5d": {"electrons_per_atom": 2.5, "centre_eV": -1.9, "lower_mark_eV": -5.4, "upper_mark_eV": -0.1}, "La 4f": {"electrons_per_atom": 0.2, "centre_eV": -1.93, "lower_mark_eV": -5.6, "upper_mark_eV": -0.1}, "Ag 4d": {"electrons_per_atom": 9.8, "centre_eV": -5.27, "lower_mark_eV": -5.9, "upper_mark_eV": -4.6}}, "states_at_the_fermi_level_per_eV_per_atom": 0.84, "mean_states_per_eV_per_atom_in_ranges_from_the_fermi_level": {"−1.5 to 0 eV": 0.45, "−0.3 to 0 eV": 0.76, "0 to 0.3 eV": 0.72, "0 to 1.5 eV": 0.76}, "shares_at_the_fermi_level_percent": {"La 5d": 52, "La 4f": 4, "Ag 4d": 4, "the rest": 40}, "states_at_the_fermi_level_per_eV_per_atom_of_its_element": {"La 5d": 1.75, "La 4f": 0.15, "Ag 4d": 0.064}}, "ground_state": {"method": "r²SCAN", "program": "our DFT code", "energy_above_hull_meV_per_atom": 124, "magnetic_order": "none"}, "notes_on_the_results": {"notes": ["Within 1.5 eV of the Fermi level the density of states, per eV and atom and averaged over about 0.1 eV, is highest (1.19) at +1.20 eV. Within 1.5 eV of the Fermi level it is lowest (0.23) at the lower end of that range.", "The rest of the states lies in shells that aren't named, such as most elements' outer s, or in no orbital, as between the atoms. At the Fermi level it is so large that the named shells are a poor description. Most metals' empty p shells aren't projected on, so their neighbours' counts and shares take in part of that weight.", "The remaining notes are on the crystal's structure and ground state.", "Another structure of this formula, one built by analogy with a form of LaMgCu₂, in space group P6_3/mmc, lies 124 meV per atom below the crystal."]}, "run_times": {"this_property": ["Our DFT code, r²SCAN single point with density of states (4 atoms, 800 k-points, 4,536-point k-mesh for the density of states): 18 s on 16 vCPUs (AMD EPYC)."]}}